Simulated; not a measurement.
{"formula": "Bi3AsO7", "space_group": "P-1", "property": "band gap", "method": {"name": "HSE06, without phonons or spin–orbit coupling, but for the values that name the coupling", "program": "dft", "known_error": "In our tests on 56 compounds of Tl, Pb or Bi, HSE06 without spin–orbit coupling missed the measured gap by 0.5 eV on average, and was usually too wide."}, "notes": ["HSE06's band edges were sought on its k-mesh, at points where the ground state's bands lie at or near their edges, and where its own levels pointed to a narrower gap. So a place that symmetry doesn't fix is usually taken from those bands, and is only rough.", "The change that spin–orbit coupling makes to the gap is from HSE06 made self-consistent with it.", "In our tests on 16 gaps under 4 eV, HSE06 with the coupling was 0.2 eV narrower than measured on average, and it can be 1 eV narrower in an ionic crystal.", "Coordinates of k are in the reciprocal axes of the conventional cell."], "values": {"band_gap_eV": 3.43, "gap_type": "indirect", "valence_top_at": "near k = (−0.03, 0.35, 0.32)", "conduction_bottom_at": "near k = (0.23, 0.45, 0)", "least_direct_gap_eV": 3.55, "least_direct_gap_at": "near k = (0.23, 0.45, 0)", "band_gap_with_spin_orbit_eV": 3.15, "least_direct_gap_with_spin_orbit_eV": 3.26}, "structure": {"cell": {"a": 6.341, "b": 7.135, "c": 7.455, "alpha": 74.3, "beta": 89.22, "gamma": 74.87}, "sites": [["Bi", "2i", 0.2324, 0.5858, 0.3506], ["Bi", "2i", 0.2637, 0.5101, 0.8703], ["Bi", "2i", 0.4877, 0.01, 0.2531], ["As", "1a", 0, 0, 0], ["As", "1b", 0, 0, 0.5], ["O", "2i", 0.0851, 0.9411, 0.2659], ["O", "2i", 0.1197, 0.7328, 0.6042], ["O", "2i", 0.1468, 0.737, 0.0314], ["O", "2i", 0.2487, 0.0744, 0.9451], ["O", "2i", 0.2632, 0.0522, 0.518], ["O", "2i", 0.455, 0.3774, 0.1733], ["O", "2i", 0.4675, 0.339, 0.6548]], "relaxed_in": "r²SCAN", "starting_structure": "a guess, made by putting other elements into another crystal's structure, and relaxing or resizing it with learned potentials"}, "ground_state": {"method": "r²SCAN", "program": "dft", "energy_above_hull_meV_per_atom": 63, "band_gap_eV": 2.71, "band_gap_with_spin_orbit_eV": 2.45, "magnetic_order": "none"}, "run_times": {"this_property": ["HSE06 single point with band energies, 2 runs (22 atoms): 18 s (12 k-points, bands at 4 k-points) and 35 s (36 k-points, bands at 9 k-points) on 16 vCPUs (AMD EPYC).", "HSE06+SOC single point with band energies (22 atoms, 12 k-points, bands at 4 k-points): 98 s on 32 vCPUs (AMD EPYC).", "Together these used 66 vCPU-minutes."]}}